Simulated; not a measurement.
{"material": "Fm-3m LaMg₃(111) on Fm-3m RaF₂(111)", "family": "metals on semiconductors and insulators", "design": {"substrate": "RaF2", "film": "LaMg3", "fit": 1}, "method": "One abrupt interface between two stoichiometric slabs in vacuum, at 0 K, with the film strained to the substrate. Indices are on the axes of each space group's standard setting. Each crystal was relaxed beforehand in r²SCAN+rVV10 in VASP. The learned potential PET-MAD ranked its faces and endings, and with D3 chose the arrangement, and but for magnetic metals and some other magnets set the film's thinning and inner displacements and each slab's far face, which DFT holds as they are. r²SCAN+rVV10 in our DFT code (PAW, 480 eV, dipole correction) relaxed up to 6 Å on each side of the interface, and the same atoms of each slab alone, for up to three pairs of endings. The values are those of the pair with the highest work of separation less the cost of its two cuts, which is the potential's less what the bare slabs gain in DFT. Band edges are those of the unstrained bulk crystals in HSE06, plus any spin–orbit shift from r²SCAN in VASP, lined up by the atoms' potentials in each slab's middle, and followed to the interface along any field there.", "check_against_measurements": {"summary": "The barriers were compared with published measurements on 249 pairs, whatever face was measured and with a pair's two barriers related by its measured gap, and were 0.45 eV off for electrons and 0.53 for holes (root mean square), with the largest misses on wide gaps. Their differences between two substrates under one metal beat predicting none, though for electrons only narrowly without the gaps of over 5 eV, but those between two metals on one substrate didn't: they were 0.44 eV off against 0.38, though 70% of those measured at 0.2 eV or more had the right sign. The works were compared with those of 62 pairs, mostly from liquid drops on ceramics or glass and then raised by 28% (the median by which the solid metals' calculated surface energies exceed their liquids' measured surface tensions), and were 0.76 J/m² too high on average, most of all on nitrides, SiC and diamond, and their differences were worse than predicting none (1.04 against 0.54 J/m²). The dipole is unchecked. Where two metals' barriers were calculated to differ by 0.65 eV or more, the measured difference was typically a third of that, so a ranking of metals is the calculation's, and may not hold in real contacts. The 25 electron barriers that were calculated at 0.6 eV or less, with 1.5 eV or more for holes, were 0.5 eV too low on average. About a fifth of the library was added after this comparison: most of its magnets, ordered alloys and semimetals, every crystal of over 24 atoms, and those with Pr, Nd or a noble gas. Eleven electron barriers with those metals, seven of them Cr's, were then 0.77 eV off, or 0.43 without Cr on BN, which was 2.2 eV too low. Three more were stopped unfinished.", "properties": {"electron barrier": {"bar": "missed, with an error in a change of substrate of 0.63 eV, against a bar of 0.40 and 1.31 for predicting no change", "least_change_taken_as_resolved": "0.65 eV"}, "hole barrier": {"bar": "missed, with an error in a change of substrate of 0.80 eV, against a bar of 0.40 and 1.71 for predicting no change", "least_change_taken_as_resolved": "0.8 eV"}}, "failed": {"a barrier's change between two metals on one substrate": "an error of 0.44 eV, against a bar of 0.40 and 0.38 for predicting no change", "work of separation": "an error in a change of 1.04 J/m², against a bar of 0.45 and 0.54 for predicting no change"}}, "known_limit": "Against measurements of liquid metals on crystals with a gap, this method's works of separation did worse than predicting no change. They are those of ideal, clean faces, and can be many times the measured ones, above all on diamond, SiC and nitrides.", "warnings": ["Nothing tests whether the two crystals would react, or whether this interface could be grown. Other faces, endings or oxygen contents can give very different values."], "caution": "Some of these results are doubtful; see the notes after them.", "substrate": {"formula": "RaF2", "space_group": "Fm-3m", "lattice_lengths_A": [6.355, 6.355, 6.355], "face": "(111)", "cells_in_the_ending": 1, "outer_planes_before_relaxing": "F, Ra at 0.9 Å, F at 1.8 Å", "hse06_gap_eV": 7.8, "r2scan_rvv10_gap_without_spin_orbit_coupling_eV": 6.5, "spin_orbit_coupling_included": true, "bare_ionisation_energy_eV": 8.53, "bare_electron_affinity_eV": 0.73}, "film": {"formula": "LaMg3", "space_group": "Fm-3m", "lattice_lengths_A": [7.47, 7.47, 7.47], "face": "(111)", "cells_in_the_ending": 1, "outer_planes_before_relaxing": "La, Mg at 1.1 Å, Mg at 2.2 Å", "note": "The lattice lengths are the unstrained crystal's, and the bare levels the strained film's.", "bare_work_function_eV": 3.17}, "fit": "3 cells of LaMg₃(111) on 4 of RaF₂(111), with [11-2] along [10-1], in 70.0 Å² and 96 atoms; the film is strained by −1.8% and −1.8% in the plane and +1.3% along its normal", "values": {"electron_barrier_eV": 1.48, "hole_barrier_eV": 6.32, "work_of_separation_J_per_m2": 0.77, "shortest_distance_across_A": 2.39, "interface_dipole_eV": 0.96}, "standard_errors": {}, "definitions": {"electron_barrier_eV": "The substrate's conduction edge less the Fermi level.", "hole_barrier_eV": "The Fermi level less the substrate's valence edge.", "work_of_separation_J_per_m2": "The energy to part the interface into two relaxed slabs, with the film still strained.", "shortest_distance_across_A": "The shortest distance between an atom of the substrate and one of the film.", "interface_dipole_eV": "How far joining raises the film's levels against the substrate's, from where a common vacuum level puts them."}, "search": ["the learned potential PET-MAD, with D3's dispersion, relaxed 30 placings of 3 pairs of endings, and has a work of separation of 0.87 J/m² for this one", "RaF₂ ends, before relaxing and in one cell of its face, in F, Ra at 0.9 Å, F at 1.8 Å", "LaMg₃ ends, before relaxing and in one cell of its face, in La, Mg at 1.1 Å, Mg at 2.2 Å"], "other_endings": ["in the same DFT with LaMg₃ ending in Mg, Mg at 1.1 Å, Mg at 2.2 Å, which ranks 0.17 J/m² behind: electron barrier 1.00 eV, hole barrier 6.80 eV, dipole +1.14 eV and work of separation 0.61 J/m² (its joined cell's furthest atom, of F, moved 1.42 Å; less sure, for a rearranged joined cell)", "in the same DFT with LaMg₃ ending in Mg, La at 1.1 Å, Mg at 2.2 Å, which ranks 0.30 J/m² behind: electron barrier 1.45 eV, hole barrier 6.35 eV, dipole +1.43 eV and work of separation 0.56 J/m² (its joined cell's furthest atom, of Mg, moved 3.22 Å; less sure, for a rearranged joined cell and a rearranged bare slab)"], "bonding": "shortest distance across 2.39 Å (La–F, the film's atom first); contacts within 1.17 times their covalent radii and 0.7 Å of both atoms' shortest: La–F 4.3 per nm² at 2.39 Å, Mg–Ra 2.9 per nm² at 3.69–3.97 Å", "structure": {"cell_A": [[8.987, 0.0, 0.0], [-4.494, 7.783, 0.0], [0.0, 0.0, 44.8]], "symbols": "F Ra F F Ra F F Ra F F Ra F F Ra F F Ra F F Ra F F Ra F F Ra F F Ra F F Ra F F Ra F F Ra F F Ra F F Ra F F Ra F F Ra F F Ra F F Ra F F Ra F Mg Mg Mg La Mg Mg Mg La Mg Mg Mg La Mg Mg Mg La Mg Mg Mg La Mg Mg Mg La Mg Mg Mg La Mg Mg Mg La Mg Mg Mg La", "substrate_atoms": 60, "positions_from_the_learned_potential_A": [[2.24, 1.29, 6.98], [-0.01, 2.59, 7.73], [4.48, 7.78, 8.75], [0.0, 2.6, 10.51], [0.0, 0.0, 11.52], [2.25, 1.3, 12.44], [0.0, 0.0, 14.27], [2.25, 1.3, 15.19], [0.0, 2.59, 16.1], [2.25, 1.3, 17.94], [0.0, 2.61, 18.91], [0.01, 0.03, 19.7], [0.04, 2.65, 21.69], [-4.39, 7.77, 22.48], [2.26, 1.44, 23.84], [-0.01, 5.18, 6.98], [-2.26, 6.48, 7.73], [6.73, 3.89, 8.75], [-2.25, 6.49, 10.51], [-2.25, 3.89, 11.52], [-0.0, 5.19, 12.44], [-2.25, 3.89, 14.27], [-0.0, 5.19, 15.19], [-2.25, 6.49, 16.1], [-0.0, 5.19, 17.94], [-2.24, 6.46, 18.93], [-2.22, 3.85, 19.79], [-2.05, 6.48, 21.65], [6.64, 3.82, 22.61], [-0.17, 5.08, 23.76], [6.73, 1.29, 6.98], [4.48, 2.59, 7.73], [-0.01, 7.78, 8.75], [4.5, 2.6, 10.51], [4.49, 0.0, 11.52], [6.74, 1.3, 12.44], [4.49, 0.0, 14.27], [6.74, 1.3, 15.19], [4.49, 2.59, 16.1], [6.74, 1.3, 17.94], [4.47, 2.6, 18.98], [4.49, 0.0, 19.82], [4.39, 2.41, 21.77], [-0.03, 7.76, 22.82], [6.87, 1.1, 23.77], [4.48, 5.18, 6.98], [2.23, 6.48, 7.73], [2.24, 3.89, 8.75], [2.25, 6.49, 10.51], [2.25, 3.89, 11.52], [4.49, 5.19, 12.44], [2.25, 3.89, 14.27], [4.49, 5.19, 15.19], [2.25, 6.49, 16.1], [4.49, 5.19, 17.94], [2.24, 6.48, 18.96], [2.2, 3.88, 19.83], [2.13, 6.61, 21.72], [2.28, 4.0, 22.72], [4.49, 5.16, 21.45], [4.78, 5.72, 37.82], [6.28, 3.13, 36.56], [-1.21, 5.72, 36.33], [4.78, 5.73, 34.74], [6.28, 3.13, 33.48], [-1.21, 5.72, 32.53], [4.79, 5.72, 31.47], [6.26, 3.14, 30.27], [-1.25, 5.75, 29.31], [4.88, 5.97, 28.38], [5.52, 3.29, 26.92], [-0.68, 5.38, 26.11], [4.78, 0.53, 37.82], [1.79, 5.72, 36.56], [7.78, 0.53, 36.33], [4.78, 0.54, 34.74], [1.79, 5.73, 33.48], [7.78, 0.53, 32.53], [4.79, 0.53, 31.47], [1.79, 5.66, 30.2], [7.78, 0.53, 29.36], [4.81, 0.41, 28.32], [2.5, 4.86, 26.8], [7.29, 0.58, 26.1], [0.28, 3.13, 37.82], [1.79, 0.53, 36.56], [3.28, 3.13, 36.33], [0.29, 3.13, 34.74], [1.79, 0.54, 33.48], [3.29, 3.13, 32.53], [0.29, 3.13, 31.47], [1.8, 0.57, 30.33], [3.3, 3.06, 29.1], [0.18, 3.03, 28.3], [5.05, 5.9, 25.46], [2.17, 1.11, 26.26]], "relaxed_positions_A": [[2.24, 1.29, 6.98], [-0.01, 2.59, 7.73], [4.48, 7.78, 8.75], [0.0, 2.6, 10.51], [0.0, 0.0, 11.52], [2.25, 1.3, 12.44], [0.0, 0.0, 14.27], [2.25, 1.3, 15.19], [0.0, 2.59, 16.1], [2.25, 1.3, 17.94], [0.01, 2.61, 18.81], [0.01, 0.04, 19.65], [0.03, 2.63, 21.61], [-4.41, 7.73, 22.28], [2.22, 1.4, 23.76], [-0.01, 5.18, 6.98], [-2.26, 6.48, 7.73], [6.73, 3.89, 8.75], [-2.25, 6.49, 10.51], [-2.25, 3.89, 11.52], [0.0, 5.19, 12.44], [-2.25, 3.89, 14.27], [0.0, 5.19, 15.19], [-2.25, 6.49, 16.1], [0.0, 5.19, 17.94], [-2.24, 6.47, 18.86], [-2.21, 3.85, 19.74], [-2.05, 6.54, 21.59], [6.66, 3.87, 22.4], [-0.16, 5.15, 23.63], [6.73, 1.29, 6.98], [4.48, 2.59, 7.73], [-0.01, 7.78, 8.75], [4.5, 2.6, 10.51], [4.49, 0.0, 11.52], [6.74, 1.3, 12.44], [4.49, 0.0, 14.27], [6.74, 1.3, 15.19], [4.49, 2.59, 16.1], [6.74, 1.3, 17.94], [4.47, 2.62, 18.89], [4.5, 0.02, 19.83], [4.43, 2.43, 21.7], [0.0, 7.79, 22.63], [6.93, 1.17, 23.62], [4.48, 5.18, 6.98], [2.23, 6.48, 7.73], [2.24, 3.89, 8.75], [2.25, 6.49, 10.51], [2.25, 3.89, 11.52], [4.49, 5.19, 12.44], [2.25, 3.89, 14.27], [4.49, 5.19, 15.19], [2.25, 6.49, 16.1], [4.49, 5.19, 17.94], [2.25, 6.48, 18.88], [2.2, 3.88, 19.81], [2.11, 6.6, 21.64], [2.29, 3.98, 22.53], [4.49, 5.18, 21.54], [4.75, 5.66, 37.79], [6.25, 3.06, 36.54], [-1.24, 5.66, 36.3], [4.76, 5.66, 34.71], [6.26, 3.07, 33.46], [-1.23, 5.66, 32.5], [4.76, 5.66, 31.45], [6.24, 3.07, 30.23], [-1.25, 5.67, 29.21], [4.86, 5.87, 28.35], [5.44, 3.25, 26.87], [-0.75, 5.36, 25.94], [4.75, 0.47, 37.79], [1.76, 5.66, 36.54], [7.75, 0.47, 36.3], [4.76, 0.48, 34.71], [1.76, 5.66, 33.46], [7.75, 0.47, 32.5], [4.76, 0.47, 31.45], [1.77, 5.64, 30.2], [7.76, 0.48, 29.22], [4.78, 0.37, 28.23], [2.39, 4.96, 26.84], [7.28, 0.67, 25.93], [0.26, 3.06, 37.79], [1.76, 0.47, 36.54], [3.26, 3.06, 36.3], [0.26, 3.07, 34.71], [1.76, 0.47, 33.46], [3.26, 3.06, 32.5], [0.27, 3.06, 31.45], [1.78, 0.5, 30.27], [3.24, 3.0, 28.99], [0.17, 3.03, 28.24], [4.89, 5.78, 25.4], [2.07, 1.03, 26.11]], "largest_force_eV_per_A": 0.054}, "notes_on_the_results": {"warnings": ["The joined cell has rearranged, moving an atom of F in RaF₂ by 1.9 Å and an atom of Mg in LaMg₃ by 3.3 Å, and another search could end elsewhere.", "Alone, the slab of LaMg₃ has rearranged, moving an atom of Mg by 3.5 Å, much as in the joined cell. Its bare levels are that slab's, and the work is measured against it."]}, "run_times": ["structure search with the learned potential PET-MAD and D3 (96 atoms): 156 s on 16 vCPUs (AMD EPYC).", "r²SCAN+rVV10 potentials and edges of a bulk crystal in our DFT code (3 atoms): 5 s on 16 vCPUs (AMD EPYC).", "HSE06 band edges of a bulk crystal in our DFT code (3 atoms): 33 s on 16 vCPUs (AMD EPYC).", "r²SCAN+rVV10 relaxation of a slab in our DFT code, 4 runs (60 to 96 atoms): 234 to 2,365 s each on 16 vCPUs (AMD EPYC, Intel Xeon).", "r²SCAN+rVV10 single point of a slab in our DFT code, 4 runs (60 to 96 atoms): 276 to 924 s each on 16 vCPUs (AMD EPYC, Intel Xeon).", "r²SCAN+rVV10 relaxation of a slab in our DFT code, 3 runs (36 atoms): 32 to 48 s each on 16 vCPUs (AMD EPYC).", "r²SCAN+rVV10 single point of a slab in our DFT code, 3 runs (36 atoms): 32 to 38 s each on 16 vCPUs (AMD EPYC)."]}